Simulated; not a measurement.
{"formula": "RaAg4S3", "space_group": "Cmcm", "property": "orbital make-up of the electronic states", "method": {"name": "r²SCAN, with Löwdin's projections of the states", "program": "our DFT code", "known_error": "In our tests on 61 crystals, our DFT code and VASP agreed within 0.05 eV on a centre and 1 point on a share nine times in ten, but another choice of orbitals often changes a share by 10 to 60% of itself, and typically moves a centre by 0.1 eV, or by 0.3 for an early metal's d and 0.7 for a metal's p."}, "notes": ["Our DFT code projects the states on free atoms' orbitals, made orthogonal by Löwdin's method, and our own script averages over energy, so counts and shares are approximate.", "A shell's centre is the mean energy of the middle 80% of its filled states, over all its element's atoms, and its marks are the means around their 10% and 90% points. Its count includes its share of the bonds, so a formally empty shell has one too.", "Energies are from the valence-band top, and states are counted down to −12 eV, or −17 for S 3p. A shell may have gaps between its marks, so its centre is a mean and needn't be a level. Weight in a distant band can pull a mark far out, and the centre too.", "The shares of the highest filled and the lowest empty state are means over any states that are degenerate with them. Those within 0.3 eV can differ, since a flatter band nearby can outweigh that state.", "The empty d shell of Ra is projected on for the shares, and not for the counts.", "The d shell of Ra is wide enough to take in part of the neighbours' states, so its weight in the filled states can be too high.", "The values leave out spin–orbit coupling.", "The remaining notes are on the crystal's structure and ground state.", "Nearly all the compounds of Ra from which the hull is built are copies of like elements' compounds, so a missing competing phase is likelier than usual.", "r²SCAN puts Cu's and Ag's filled d levels too high, so such a compound's gap is typically 0.6 to 1.1 eV too narrow, and can close."], "caution": "Some of these results are doubtful; see the notes after them.", "values": {"filled_shells": {"Ag 4d": {"electrons_per_atom": 9.8, "centre_eV": -4.0, "lower_mark_eV": -5.2, "upper_mark_eV": -2.3}, "S 3p": {"electrons_per_atom": 5.1, "centre_eV": -2.76, "lower_mark_eV": -5.4, "upper_mark_eV": -0.8}}, "shares_within_0.3_eV_of_the_valence_band_top_percent": {"S 3p": 68, "Ag 4d": 27, "Ra 6d": 1, "the rest": 4}, "shares_within_0.3_eV_of_the_conduction_band_bottom_percent": {"S 3p": 33, "Ag 4d": 9, "Ra 6d": 2, "the rest": 56}, "shares_of_the_highest_filled_state_percent": {"S 3p": 72, "Ag 4d": 26, "the rest": 2}, "shares_of_the_lowest_empty_state_percent": {"S 3p": 25, "Ag 4d": 10, "the rest": 64}}, "structure": {"cell": {"a": 4.351, "b": 14.85, "c": 11.259}, "sites": [["Ag", "8f", 0, 0.0004, 0.1276], ["Ag", "8f", 0, 0.3959, 0.0198], ["Ra", "4c", 0, 0.75, 0.25], ["S", "4c", 0, 0.426, 0.25], ["S", "8f", 0, 0.1601, 0.0608]], "relaxed_in": "r²SCAN", "starting_structure": "a guess, made by putting other elements into another crystal's structure, with its cell estimated from like compounds, by learned potentials and a fit to DFT's volumes"}, "ground_state": {"method": "r²SCAN", "program": "our DFT code", "energy_above_hull_meV_per_atom": 19, "magnetic_order": "none"}, "notes_on_the_results": {"notes": ["The rest of the states lies in shells that aren't named, such as most elements' outer s, or in no orbital, as between the atoms. At the conduction-band bottom it is so large that the named shells are a poor description. Most metals' empty p shells aren't projected on, so their neighbours' counts and shares take in part of that weight."]}, "run_times": {"this_property": ["Our DFT code, r²SCAN single point with density of states, 2 runs (16 atoms, 147 k-points, 845-point k-mesh for the density of states): 59 s to 2.5 min each on 16 vCPUs (Intel Xeon).", "Of these, the runs added for the analysis of the shells (methods run: r²SCAN) used 40 vCPU-minutes.", "Of these, the runs added for the analysis of the band edges (methods run: r²SCAN) used 16 vCPU-minutes.", "A calculation may also rest on runs that weren't added for it."]}}